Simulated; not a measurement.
{"series": "The (100) films of Nb (bcc)", "what_changes": "the thickness", "about": "These values are gathered from the members' own records, and the series may have further members that aren't given here. A pair of members is compared in the methods that have both. The methods disagree on it if two put it in opposite orders, each by more than any stated margin, and it's otherwise too close to tell if one is within that margin. Signs are counted likewise. A percentage is null where the mean size is within the margin. Agreement between methods doesn't show that they're right.", "quantities": [{"quantity": "the ballistic conductance per area along [001], in 1/(fΩ m²)", "methods_and_checks": [{"for": ["0.50 nm, of Nb3", "1.16 nm, of Nb7", "1.83 nm, of Nb11", "2.99 nm, of Nb18"], "about": "Plane-wave DFT in VASP, for perfect, free-standing cuts through the crystal, relaxed in r²SCAN in their shortest repeat, and scaled to each other method's lattice. PBEsol+SOC has spin–orbit coupling. Sizes are nominal. The ballistic conductance counts the open channels at 300 K, and isn't a resistivity. It hasn't been checked against measurements."}, {"for": ["0.66 nm, of Nb4"], "about": "Plane-wave DFT in VASP, for perfect, free-standing cuts through the crystal, relaxed in r²SCAN in their shortest repeat, and scaled to each other method's lattice. Sizes are nominal. The ballistic conductance counts the open channels at 300 K, and isn't a resistivity. It hasn't been checked against measurements."}], "members": [{"member": "0.50 nm, of Nb3", "r²SCAN": 1.15, "PBEsol": 1.13, "RPBE": 1.1, "PBEsol+SOC": 1.08}, {"member": "0.66 nm, of Nb4", "note": "It has moments in r²SCAN, unlike the bulk in these runs. r²SCAN tends to overestimate a metal's moments, so they may be too large or spurious. The methods differ by over half on the largest moment, which is part of their spread.", "r²SCAN": 1.05, "PBEsol": 1.29, "RPBE": 1.09}, {"member": "1.16 nm, of Nb7", "r²SCAN": 1.18, "PBEsol": 1.21, "RPBE": 1.16, "PBEsol+SOC": 1.19}, {"member": "1.83 nm, of Nb11", "r²SCAN": 1.2, "PBEsol": 1.21, "RPBE": 1.18, "PBEsol+SOC": 1.2}, {"member": "2.99 nm, of Nb18", "r²SCAN": 1.43, "PBEsol": 1.46, "RPBE": 1.4, "PBEsol+SOC": 1.45}], "agreement": {"margin": 0.06, "all methods": {"on_each_member's_sign": {"agree": 5, "disagree": 0}, "on_each_pair's_order": {"agree": 4, "disagree": 3, "too_close_to_tell": 3}}, "PBEsol against r²SCAN": {"on_each_member's_sign": {"agree": 5, "disagree": 0}, "on_each_pair's_order": {"agree": 4, "disagree": 3, "too_close_to_tell": 3}, "mean_difference": 0.058, "mean_absolute_difference_as_percent_of_the_mean_size": 5.5, "mean_absolute_difference_in_changes_between_members_as_percent_of_their_mean_size": 66.7}, "RPBE against r²SCAN": {"on_each_member's_sign": {"agree": 5, "disagree": 0}, "on_each_pair's_order": {"agree": 6, "disagree": 0, "too_close_to_tell": 4}, "mean_difference": -0.016, "mean_absolute_difference_as_percent_of_the_mean_size": 2.7, "mean_absolute_difference_in_changes_between_members_as_percent_of_their_mean_size": 23.5}, "PBEsol+SOC against r²SCAN": {"on_each_member's_sign": {"agree": 4, "disagree": 0}, "on_each_pair's_order": {"agree": 3, "disagree": 0, "too_close_to_tell": 3}, "mean_difference": -0.01, "mean_absolute_difference_as_percent_of_the_mean_size": 2.0, "mean_absolute_difference_in_changes_between_members_as_percent_of_their_mean_size": 32.6}}}, {"quantity": "the ballistic conductance per area along [011], in 1/(fΩ m²)", "methods_and_checks": [{"for": ["0.50 nm, of Nb3", "1.16 nm, of Nb7", "1.83 nm, of Nb11", "2.99 nm, of Nb18"], "about": "Plane-wave DFT in VASP, for perfect, free-standing cuts through the crystal, relaxed in r²SCAN in their shortest repeat, and scaled to each other method's lattice. PBEsol+SOC has spin–orbit coupling. Sizes are nominal. The ballistic conductance counts the open channels at 300 K, and isn't a resistivity. It hasn't been checked against measurements."}, {"for": ["0.66 nm, of Nb4"], "about": "Plane-wave DFT in VASP, for perfect, free-standing cuts through the crystal, relaxed in r²SCAN in their shortest repeat, and scaled to each other method's lattice. Sizes are nominal. The ballistic conductance counts the open channels at 300 K, and isn't a resistivity. It hasn't been checked against measurements."}], "members": [{"member": "0.50 nm, of Nb3", "r²SCAN": 1.18, "PBEsol": 1.2, "RPBE": 1.16, "PBEsol+SOC": 1.16}, {"member": "0.66 nm, of Nb4", "note": "It has moments in r²SCAN, unlike the bulk in these runs. r²SCAN tends to overestimate a metal's moments, so they may be too large or spurious. The methods differ by over half on the largest moment, which is part of their spread.", "r²SCAN": 1.06, "PBEsol": 1.29, "RPBE": 1.09}, {"member": "1.16 nm, of Nb7", "r²SCAN": 1.14, "PBEsol": 1.16, "RPBE": 1.12, "PBEsol+SOC": 1.14}, {"member": "1.83 nm, of Nb11", "r²SCAN": 1.12, "PBEsol": 1.11, "RPBE": 1.1, "PBEsol+SOC": 1.1}, {"member": "2.99 nm, of Nb18", "r²SCAN": 1.34, "PBEsol": 1.35, "RPBE": 1.31, "PBEsol+SOC": 1.34}], "agreement": {"margin": 0.06, "all methods": {"on_each_member's_sign": {"agree": 5, "disagree": 0}, "on_each_pair's_order": {"agree": 3, "disagree": 2, "too_close_to_tell": 5}}, "PBEsol against r²SCAN": {"on_each_member's_sign": {"agree": 5, "disagree": 0}, "on_each_pair's_order": {"agree": 3, "disagree": 2, "too_close_to_tell": 5}, "mean_difference": 0.054, "mean_absolute_difference_as_percent_of_the_mean_size": 5.0, "mean_absolute_difference_in_changes_between_members_as_percent_of_their_mean_size": 79.0}, "RPBE against r²SCAN": {"on_each_member's_sign": {"agree": 5, "disagree": 0}, "on_each_pair's_order": {"agree": 5, "disagree": 0, "too_close_to_tell": 5}, "mean_difference": -0.012, "mean_absolute_difference_as_percent_of_the_mean_size": 2.1, "mean_absolute_difference_in_changes_between_members_as_percent_of_their_mean_size": 19.4}, "PBEsol+SOC against r²SCAN": {"on_each_member's_sign": {"agree": 4, "disagree": 0}, "on_each_pair's_order": {"agree": 3, "disagree": 0, "too_close_to_tell": 3}, "mean_difference": -0.01, "mean_absolute_difference_as_percent_of_the_mean_size": 0.8, "mean_absolute_difference_in_changes_between_members_as_percent_of_their_mean_size": 11.4}}}, {"quantity": "the excess energy over the bulk and any surplus element, for the nominal surface, as a mean of both faces, in J/m²", "methods_and_checks": [{"for": ["0.50 nm, of Nb3", "1.16 nm, of Nb7", "1.83 nm, of Nb11", "2.99 nm, of Nb18"], "about": "Plane-wave DFT in VASP, for perfect, free-standing cuts through the crystal, relaxed in r²SCAN in their shortest repeat, and scaled to each other method's lattice. PBEsol+SOC has spin–orbit coupling. Sizes are nominal. The ballistic conductance counts the open channels at 300 K, and isn't a resistivity. It hasn't been checked against measurements."}, {"for": ["0.66 nm, of Nb4"], "about": "Plane-wave DFT in VASP, for perfect, free-standing cuts through the crystal, relaxed in r²SCAN in their shortest repeat, and scaled to each other method's lattice. Sizes are nominal. The ballistic conductance counts the open channels at 300 K, and isn't a resistivity. It hasn't been checked against measurements."}], "members": [{"member": "0.50 nm, of Nb3", "r²SCAN": 2.33, "PBEsol": 2.47, "RPBE": 2.05}, {"member": "0.66 nm, of Nb4", "note": "It has moments in r²SCAN, unlike the bulk in these runs. r²SCAN tends to overestimate a metal's moments, so they may be too large or spurious. The methods differ by over half on the largest moment, which is part of their spread.", "r²SCAN": 2.64, "PBEsol": 2.85, "RPBE": 2.36}, {"member": "1.16 nm, of Nb7", "r²SCAN": 2.46, "PBEsol": 2.64, "RPBE": 2.17}, {"member": "1.83 nm, of Nb11", "r²SCAN": 2.39, "PBEsol": 2.57, "RPBE": 2.11}, {"member": "2.99 nm, of Nb18", "r²SCAN": 2.4, "PBEsol": 2.58, "RPBE": 2.12}], "agreement": {"margin": 0.03, "all methods": {"on_each_member's_sign": {"agree": 5, "disagree": 0}, "on_each_pair's_order": {"agree": 9, "disagree": 0, "too_close_to_tell": 1}}, "PBEsol against r²SCAN": {"on_each_member's_sign": {"agree": 5, "disagree": 0}, "on_each_pair's_order": {"agree": 9, "disagree": 0, "too_close_to_tell": 1}, "mean_difference": 0.178, "mean_absolute_difference_as_percent_of_the_mean_size": 7.3, "mean_absolute_difference_in_changes_between_members_as_percent_of_their_mean_size": 20.3}, "RPBE against r²SCAN": {"on_each_member's_sign": {"agree": 5, "disagree": 0}, "on_each_pair's_order": {"agree": 9, "disagree": 0, "too_close_to_tell": 1}, "mean_difference": -0.282, "mean_absolute_difference_as_percent_of_the_mean_size": 11.5, "mean_absolute_difference_in_changes_between_members_as_percent_of_their_mean_size": 2.9}}}]}